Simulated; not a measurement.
{"series": "Interstitials at the intrinsic stacking fault on (1 1 1) in fcc Au", "what_changes": "the guest", "about": "These values are gathered from the members' own records, and the series may have further members that aren't given here. A pair of members is compared in the methods that have both. The methods disagree on it if two put it in opposite orders, each by more than any stated margin, and it's otherwise too close to tell if one is within that margin. Signs are counted likewise. A percentage is null where the mean size is within the margin. Agreement between methods doesn't show that they're right.", "quantities": [{"quantity": "the segregation energy on the lowest site found in the fault's own layers, in eV", "methods_and_checks": ["Each energy is against a site far from the fault, and is negative where the fault binds the guest. r²SCAN relaxed a member in VASP 6.6.1, with plane waves and PAW, and any other functional is a single point on that structure, scaled to its own volume but for HSE06 and TASK. These segregation energies haven't been checked against measurements. Any checks and tests that are quoted were made in another program, our DFT code, on like cells. On six nonmagnetic solutes in metals, the two programs' segregation energies differed on average by 0.005 eV (6%) in r²SCAN, and 0.006 (9%) in PBEsol and RPBE."], "members": [{"member": "interstitial H", "r2SCAN": -0.034, "PBEsol": -0.043, "RPBE": -0.028}, {"member": "interstitial He", "r2SCAN": -0.142, "PBEsol": -0.066, "RPBE": -0.161}, {"member": "interstitial B", "r2SCAN": -0.346, "PBEsol": -0.367, "RPBE": -0.278}, {"member": "interstitial C", "r2SCAN": -0.25, "PBEsol": -0.404, "RPBE": -0.161}, {"member": "interstitial N", "r2SCAN": -0.048, "PBEsol": -0.045, "RPBE": -0.044}, {"member": "interstitial O", "r2SCAN": -0.016, "PBEsol": -0.002, "RPBE": -0.015}, {"member": "interstitial F", "r2SCAN": -0.02, "PBEsol": 0.002, "RPBE": 0.011}], "agreement": {"margin": 0.01, "all methods": {"on_each_member's_sign": {"agree": 5, "disagree": 1, "too_close_to_tell": 1}, "on_each_pair's_order": {"agree": 17, "disagree": 1, "too_close_to_tell": 3}}, "PBEsol against r2SCAN": {"on_each_member's_sign": {"agree": 5, "disagree": 0, "too_close_to_tell": 2}, "on_each_pair's_order": {"agree": 18, "disagree": 1, "too_close_to_tell": 2}, "mean_difference": -0.00986, "mean_absolute_difference_as_percent_of_the_mean_size": 34.9, "mean_absolute_difference_in_changes_between_members_as_percent_of_their_mean_size": 51.3}, "RPBE against r2SCAN": {"on_each_member's_sign": {"agree": 6, "disagree": 1}, "on_each_pair's_order": {"agree": 19, "disagree": 0, "too_close_to_tell": 2}, "mean_difference": 0.0257, "mean_absolute_difference_as_percent_of_the_mean_size": 25.5, "mean_absolute_difference_in_changes_between_members_as_percent_of_their_mean_size": 31.1}}}]}